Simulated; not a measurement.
{"formula": "Ce6ZnSi2S14", "space_group": "P3", "property": "effective masses", "method": {"name": "r²SCAN without spin–orbit coupling or phonons, as the bare bands' conductivity masses, averaged over each edge's carriers at 300 K", "program": "The DFT code and BoltzTraP2 26.3.1"}, "notes": ["A carrier's mass is the harmonic mean over directions.", "The distance to the next band is the least at one k-point, among the states within 0.1 eV of the edge.", "A density-of-states mass is that of one band with both spins which would hold as many carriers.", "Spin–orbit coupling splits a degenerate valence top, and can make the holes' density-of-states mass lighter.", "The moments are held in their order, which a real crystal may have lost at 300 K. Another order, even of nearly the same energy, can halve or double a heavy mass.", "Values are capped at 50 mₑ. A heavier mass is only rough, and the interpolation's noise can make it far too light.", "Coordinates of k are in the reciprocal axes of the conventional cell.", "The remaining notes are on the crystal's structure and ground state.", "r²SCAN leaves the 4f electron of trivalent Ce at the Fermi level, which can make an insulator a metal. A partly filled 4f shell has several states in r²SCAN, and a calculation can end in one that is up to 0.1 eV per atom above the lowest.", "r²SCAN can choose the wrong magnetic order, or give one to a crystal that really has none."], "caution": "Some of these results are doubtful; see the notes after them.", "structure": {"cell": {"a": 10.241, "c": 5.763}, "sites": [["Ce", "3d", 0.1248, 0.3558, 0], ["Ce", "3d", 0.357, 0.2309, 0.4963], ["Zn", "1a", 0, 0, 0.7531], ["Si", "1b", "1/3", "2/3", 0.4163], ["Si", "1c", "2/3", "1/3", 0.909], ["S", "1b", "1/3", "2/3", 0.7801], ["S", "1c", "2/3", "1/3", 0.2734], ["S", "3d", 0.0857, 0.2426, 0.5271], ["S", "3d", 0.1135, 0.5889, 0.276], ["S", "3d", 0.2438, 0.16, 1.0039], ["S", "3d", 0.5251, 0.1132, 0.7702]], "relaxed_in": "r²SCAN", "starting_structure": "a guess, made by putting other elements into another crystal's structure, and relaxing or resizing it with learned potentials"}, "values": {"electron_mass_mₑ": 15, "electron_masses_by_direction_mₑ": {"in the ab plane": 18, "along c": 11}, "electron_density_of_states_mass_mₑ": 5.3, "effective_density_of_conduction_states_at_300_K_per_cm3": 3.1e+20, "conduction_bottom_at": "near k = (0.67, −0.33, 0.01)", "distance_to_the_next_conduction_band_of_its_spin_eV": 0.0, "distance_to_the_conduction_bottom_of_the_other_spin_eV": 0.24, "hole_mass_mₑ": "over 50", "hole_masses_by_direction_mₑ": {"in the ab plane": "over 50", "along c": "over 50"}, "hole_density_of_states_mass_mₑ": 26, "effective_density_of_valence_states_at_300_K_per_cm3": 3.3e+21, "valence_top_at": "Γ", "distance_to_the_next_valence_band_of_its_spin_eV": 0.0, "distance_to_the_valence_top_of_the_other_spin_eV": 1.31}, "ground_state": {"method": "r²SCAN", "program": "dft", "energy_above_hull_meV_per_atom": 0, "magnetic_order": "ferromagnetic", "kind_of_order_is_decided_in_this_method": false}, "notes_on_the_results": {"notes": ["The valence band comes within 0.02 eV of its top at a point near k = (0.67, −0.33, 0.01) too.", "Holes, whose edge lies at Γ: 450 mₑ in the ab plane and 130 along c, with a harmonic mean of 240. Their band comes within 0.02 eV of that edge at a point near k = (0.67, −0.33, 0.01), where the gap counts as direct. Their density-of-states mass, that of one band with both spins which would hold as many carriers as all their valleys do, is 25.7 mₑ. Two bands of one spin meet at the edge, to within 5 meV. The other spin's edge lies about 1.31 eV lower.", "HSE06 puts a band edge in another valley, so the masses may differ from these.", "The gap of these bands, 0.82 eV, is well under HSE06's, 2.74, so their edges may be other states than the real ones, or have other shapes.", "The conduction band may be cerium's 4f, which r²SCAN misplaces.", "A check of the slopes at some points suggests that the interpolation makes the holes about 9% too heavy.", "The remaining notes are on the crystal's structure and ground state.", "The magnetic order is undecided, since the lowest states are too close to rank with confidence.", "The gap depends on the order: in r²SCAN and on the same k-points, another state, with opposed spins and no net moment, has a gap that is 0.05 eV wider.", "Beside the open 4f shell of trivalent Ce, the gap in r²SCAN usually opens at the 4f levels, and one of this size was typically a third of HSE06's in our tests."], "on_the_method": {"known_error": "We have no test on magnets or on bands as narrow as its electrons' and holes', whose masses depend strongly on the functional, and whose real carriers often hop as small polarons."}}, "run_times": {"this_property": ["r²SCAN single point with band energies, 5 runs (23 atoms, 112 k-points, spin-polarised): from 13 min (bands at 1 k-point) to 30 min (bands at 320 k-points) on 16 vCPUs (Intel Xeon), summing to 1.8 h.", "BoltzTraP2, band interpolation and Boltzmann transport (23 atoms, 26 bands, 65 irreducible k-points): 4 s on 4 vCPUs (AMD EPYC).", "Together these used 28 vCPU-hours."]}}